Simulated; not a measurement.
{"formula": "HfFeC", "space_group": "P-62m", "property": "orbital make-up of the electronic states", "method": {"name": "r²SCAN, with Löwdin's projections of the states", "program": "our DFT code", "known_error": "In our tests on 61 crystals, our DFT code and VASP agreed within 0.05 eV on a centre and 1 point on a share nine times in ten, but another choice of orbitals often changes a share by 10 to 60% of itself, and typically moves a centre by 0.1 eV, or by 0.3 for an early metal's d and 0.7 for a metal's p."}, "notes": ["Our DFT code projects the states on free atoms' orbitals, made orthogonal by Löwdin's method, and our own script averages over energy, so counts and shares are approximate.", "A shell's centre is the mean energy of the middle 80% of its filled states, over all its element's atoms, and its marks are the means around their 10% and 90% points. Its count includes its share of the bonds, so a formally empty shell has one too.", "Energies are from the Fermi level, and states are counted down to −12 eV, or −17 for Hf 5d and C 2p. A shell may have gaps between its marks, so its centre is a mean and needn't be a level. Weight in a distant band can pull a mark far out, and the centre too.", "Densities of states are of both spins, and are converged to about 5%, except beside narrow peaks and in dips. Those at the Fermi level are averaged over about 0.1 eV, so beside a steep edge they take in its tail.", "The rest of the states lies in shells that aren't named, such as most elements' outer s, or in no orbital, as between the atoms. Most metals' empty p shells aren't projected on, so their neighbours' counts and shares take in part of that weight.", "These states are calculated without spin–orbit coupling, which would split Hf 5d.", "The remaining notes are on the crystal's structure and ground state.", "A non-collinear magnetic order, of which none was calculated, may be lower.", "r²SCAN can give a metal moments that are too large, or that the real one lacks, and can choose the wrong order."], "caution": "The crystal's structure or ground state is in some doubt; see the notes after the results.", "structure": {"cell": {"a": 6.057, "c": 3.162}, "sites": [["Hf", "3f", 0.4085, 0, 0], ["Fe", "3g", 0.763, 0, 0.5], ["C", "1a", 0, 0, 0], ["C", "2d", "1/3", "2/3", 0.5]], "relaxed_in": "r²SCAN", "starting_structure": "a guess, made by putting other elements into a known structure and scaling its cell"}, "values": {"filled_shells": {"Hf 5d": {"electrons_per_atom": 3.1, "centre_eV": -3.59, "lower_mark_eV": null, "upper_mark_eV": -1.0}, "Fe 3d": {"electrons_per_atom": 6.8, "centre_eV": -2.23, "lower_mark_eV": -4.7, "upper_mark_eV": -0.7}, "C 2p": {"electrons_per_atom": 3.4, "centre_eV": -4.3, "lower_mark_eV": -6.5, "upper_mark_eV": -1.8}}, "states_at_the_fermi_level_per_eV_per_atom": 0.3, "mean_states_per_eV_per_atom_in_ranges_from_the_fermi_level": {"−1.5 to 0 eV": 0.69, "−0.3 to 0 eV": 0.35, "0 to 0.3 eV": 0.31, "0 to 1.5 eV": 0.37}, "shares_at_the_fermi_level_percent": {"Fe 3d": 56, "Hf 5d": 25, "C 2p": 14, "the rest": 5}, "states_at_the_fermi_level_per_eV_per_atom_of_its_element": {"Hf 5d": 0.23, "Fe 3d": 0.5, "C 2p": 0.13}}, "ground_state": {"method": "r²SCAN", "program": "our DFT code", "energy_above_hull_meV_per_atom": 445, "magnetic_order": "ferrimagnetic", "kind_of_order_is_decided_in_this_method": false}, "notes_on_the_results": {"notes": ["Part of Hf 5d lies far down, among the s bands, which pull its lower mark down to −9.3 eV, so that isn't given as a value.", "Within 1.5 eV of the Fermi level the density of states, per eV and atom and averaged over about 0.1 eV, is highest (1.08) at −1.05 eV. Within 1.5 eV of the Fermi level it is lowest (0.25) at +0.50 eV.", "The remaining notes are on the crystal's structure and ground state.", "The magnetic order is undecided, since the lowest states are too close to rank with confidence.", "In its magnetic order, a distortion strains the crystal by up to 0.3% and shifts atoms by up to 0.02 Å, which is averaged out in the structure that is given."]}, "run_times": {"this_property": ["Our DFT code, r²SCAN single point with density of states (9 atoms, 539 k-points, 3,549-point k-mesh for the density of states, spin-polarised): 2.1 min on 16 vCPUs (AMD EPYC)."]}}